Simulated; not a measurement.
{"series": "Reactions with SiH2I2 in the gas: exchange of ligands, by its Si–I, at a precursor's dmap", "what_changes": "the precursor, which may be a fragment of one or the product of its earlier exchanges, and may never have been made", "about": "These values are gathered from the members' own records, and the series may have further members that aren't given here. A pair of members is compared in the methods that have both. The methods disagree on it if two put it in opposite orders, each by more than any stated margin, and it's otherwise too close to tell if one is within that margin. Signs are counted likewise. A percentage is null where the mean size is within the margin. Agreement between methods doesn't show that they're right.", "quantities": [{"quantity": "the reaction's enthalpy at 298 K, in kJ/mol", "methods_and_checks": ["Single points in def2-TZVPD in PySCF, on ωB97X-D3(BJ) structures (or in a few cases ωB97X-V's) that the learned potential OrbMol-v2 proposed, with harmonic thermal terms. Each is one reaction of free molecules in the gas, which was listed by rule, and the pair may react faster in another way. Against measurements on small molecules, ωB97M-V missed three of our five marks. Its reaction enthalpies are off by 7 kJ/mol on average (8%) in 27 cases with no transition metal, which passed, and by 20 (24%) in 14 with one, which missed. Its 16 rates of abstraction are off threefold on average, which passed. Its 12 other rates are off twentyfold, and their changes between like cases by 106%, which missed. The worst are its only two of transition metals: Ti(NMe2)4 with NH3 is ten million times too slow, for no known reason, and Fe(CO)4 with H2, which changes spin, 20,000 times too fast. Its 20 activation energies are off by 7 kJ/mol (42%), which missed. In that order CCSD(T), which lacks that Ti case, is off by 6%, 16%, elevenfold, eightfold and 21%. Four more cases have no calculated rate. Nearly all the rates are of silanes and germanes, and none is of Mo, W, Ru, Rh or Ir, nor of an exchange between centres, a silylation, an addition to an oxo or a transfer of O."], "members": [{"member": "Cu(dmap)2 + SiH2I2 → Cu(dmap)I + SiH2IOCH(CH2N(CH3)2)(CH3) (dmap is 1-dimethylamino-2-propoxide, C5H12NO)", "note": "Its own record has doubts.", "ωB97M-V": -71.6, "PW6B95-D3(BJ)": -73.4, "PBE0-D3(BJ)": -72.0, "r²SCAN-D4": -66.4}, {"member": "Ni(dmap)2 + SiH2I2 → Ni(dmap)I + SiH2IOCH(CH2N(CH3)2)(CH3) (dmap is 1-dimethylamino-2-propoxide, C5H12NO) (Ni(dmap)I as a triplet)", "note": "Its own record has doubts.", "ωB97M-V": -60.3, "PW6B95-D3(BJ)": -61.2, "PBE0-D3(BJ)": -67.4, "r²SCAN-D4": -46.0}], "agreement": {"margin": 4.0, "all methods": {"on_each_member's_sign": {"agree": 2, "disagree": 0}, "on_each_pair's_order": {"agree": 1, "disagree": 0}}, "PW6B95-D3(BJ) against ωB97M-V": {"on_each_member's_sign": {"agree": 2, "disagree": 0}, "on_each_pair's_order": {"agree": 1, "disagree": 0}, "mean_difference": -1.35, "mean_absolute_difference_as_percent_of_the_mean_size": 2.0, "mean_absolute_difference_in_changes_between_members_as_percent_of_their_mean_size": 8.0}, "PBE0-D3(BJ) against ωB97M-V": {"on_each_member's_sign": {"agree": 2, "disagree": 0}, "on_each_pair's_order": {"agree": 1, "disagree": 0}, "mean_difference": -3.75, "mean_absolute_difference_as_percent_of_the_mean_size": 5.7, "mean_absolute_difference_in_changes_between_members_as_percent_of_their_mean_size": 59.3}, "r²SCAN-D4 against ωB97M-V": {"on_each_member's_sign": {"agree": 2, "disagree": 0}, "on_each_pair's_order": {"agree": 1, "disagree": 0}, "mean_difference": 9.75, "mean_absolute_difference_as_percent_of_the_mean_size": 14.8, "mean_absolute_difference_in_changes_between_members_as_percent_of_their_mean_size": 80.5}}}]}